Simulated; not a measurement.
{"material": "Fm-3m GeTe(111) on P-3m1 HfS₂(0001)", "family": "junctions of semiconductors and insulators", "design": {"substrate": "HfS2", "film": "GeTe Fm-3m", "fit": 1}, "method": "One abrupt interface between two stoichiometric slabs in vacuum, at 0 K, with the film strained to the substrate. Indices are on the axes of each space group's standard setting. Each crystal was relaxed beforehand in r²SCAN+rVV10 in VASP. The learned potential PET-MAD ranked its faces and endings, and with D3 chose the arrangement, and but for magnetic metals and some other magnets set the film's thinning and inner displacements and each slab's far face, which DFT holds as they are. r²SCAN+rVV10 in our DFT code (PAW, 480 eV, dipole correction) relaxed up to 6 Å on each side of the interface, and the same atoms of each slab alone, for up to three pairs of endings. The values are those of the pair with the highest work of separation less the cost of its two cuts, which is the potential's less what the bare slabs gain in DFT. Band edges are those of the unstrained bulk crystals in HSE06, plus any spin–orbit shift from r²SCAN in VASP, lined up by the atoms' potentials in each slab's middle, and followed to the interface along any field there.", "check_against_measurements": {"summary": "The valence offsets were compared with published measurements on 103 pairs, whatever face was measured, and the conduction offsets on 40, many of them derived from measured gaps. They were 0.91 and 0.93 eV off (root mean square). Half of the valence offsets were within 0.38 eV, but 19 missed by over 1 eV, and the worst by 3.9 eV. Sorted afterwards, those with a face that is said to be made neutral by a partly filled plane, or with a warning of a field, did no better than predicting no change, and those with a gap of over 6 eV were about 1.2 eV off. The work and the dipole are unchecked. About a fifth of the library was added after this comparison: most of its magnets, ordered alloys and semimetals, every crystal of over 24 atoms, and those with Pr, Nd or a noble gas.", "properties": {"valence offset": {"bar": "missed, with a mean error in a change of 0.92 eV, against a bar of 0.35 and 1.76 for predicting no change", "least_change_taken_as_resolved": "0.95 eV"}, "conduction offset": {"bar": "missed, with a mean error in a change of 0.70 eV, against a bar of 0.35 and 1.42 for predicting no change", "least_change_taken_as_resolved": "0.95 eV"}}}, "known_limit": "Our DFT code often warns that a k-mesh, which is shifted off Γ, lacks the crystal's symmetry. For 107 bulk crystals with that warning, the HSE06 gaps were within 0.1 eV of VASP's. Its effect on the slabs is untested.", "warnings": ["Spin–orbit coupling may close or invert GeTe's gap, which these edges don't allow for, so they may be out by a few tenths of an eV.", "Nothing tests how far the two crystals would react in time, or whether this interface could be grown. Other faces, endings or oxygen contents can give very different values."], "caution": "Some of these results are doubtful; see the notes after them.", "substrate": {"formula": "HfS2", "space_group": "P-3m1", "lattice_lengths_A": [3.63, 3.63, 5.885], "face": "(0001)", "cells_in_the_ending": 1, "outer_planes_before_relaxing": "S, Hf at 1.4 Å, S at 2.9 Å", "on_the_relaxed_bare_face": "each element's outermost atom lies at a depth of 0.0 Å for S and 1.4 Å for Hf", "hse06_gap_eV": 1.85, "r2scan_rvv10_gap_without_spin_orbit_coupling_eV": 1.33, "spin_orbit_coupling_included": true, "bare_ionisation_energy_eV": 6.81, "bare_electron_affinity_eV": 4.96}, "film": {"formula": "GeTe", "space_group": "Fm-3m", "lattice_lengths_A": [5.945, 5.945, 5.945], "face": "(111)", "cells_in_the_ending": 2, "outer_planes_before_relaxing": "Ge, Te₂ at 1.7 Å", "on_the_relaxed_bare_face": "each element's outermost atom lies at a depth of 0.0 Å for Ge and 1.3 Å for Te", "note": "The lattice lengths are the unstrained crystal's, and the bare levels the strained film's.", "hse06_gap_eV": 0.28, "r2scan_rvv10_gap_without_spin_orbit_coupling_eV": 0.12, "spin_orbit_coupling_included": true, "bare_ionisation_energy_eV": 4.42, "bare_electron_affinity_eV": 4.14}, "fit": "6 cells of GeTe(111) on 8 of HfS₂(0001), with [1-21] along [11-20], in 91.3 Å² and 180 atoms; the film is strained by −0.3% and −0.3% in the plane and +0.3% along its normal", "values": {"valence_offset_eV": 1.84, "conduction_offset_eV": 0.28, "work_of_separation_J_per_m2": 0.26, "shortest_distance_across_A": 2.92, "interface_dipole_eV": -0.54, "alignment": "staggered (type II), with the lower conduction edge in HfS₂ and the higher valence edge in GeTe"}, "standard_errors": {"valence_offset_eV": 0.2, "conduction_offset_eV": 0.2, "interface_dipole_eV": 0.2}, "definitions": {"valence_offset_eV": "The film's valence edge less the substrate's.", "conduction_offset_eV": "The film's conduction edge less the substrate's.", "work_of_separation_J_per_m2": "The energy to part the interface into two relaxed slabs, with the film still strained.", "shortest_distance_across_A": "The shortest distance between an atom of the substrate and one of the film.", "interface_dipole_eV": "How far joining raises the film's levels against the substrate's, from where a common vacuum level puts them.", "standard_errors": "Rough allowances for tied endings, a field in a slab, charge in r²SCAN's bands or a semimetal's gap on the k-mesh. They aren't statistical, and leave out the method's own error."}, "search": ["the learned potential PET-MAD, with D3's dispersion, relaxed 32 placings, and has a work of separation of 0.38 J/m² for this one", "HfS₂ ends, before relaxing and in one cell of its face, in S, Hf at 1.4 Å, S at 2.9 Å", "GeTe(111) is made neutral by a partly filled outer plane, and ends, before relaxing and in 2 cells of its face, in Ge, Te₂ at 1.7 Å"], "other_endings": [], "bonding": "shortest distance across 2.92 Å (Ge–S, the film's atom first); contacts within 1.17 times their covalent radii and 0.7 Å of both atoms' shortest: none", "structure": {"cell_A": [[7.26, 0.0, 0.0], [0.0, 12.574, 0.0], [0.0, 0.0, 60.48]], "symbols": "S Hf S S Hf S S Hf S S Hf S S Hf S S Hf S S Hf S S Hf S S Hf S S Hf S S Hf S S Hf S S Hf S S Hf S S Hf S S Hf S S Hf S S Hf S S Hf S S Hf S S Hf S S Hf S S Hf S S Hf S S Hf S S Hf S S Hf S S Hf S S Hf S S Hf S S Hf S S Hf S Ge Te Te Ge Ge Te Te Ge Ge Te Te Ge Ge Te Te Ge Ge Te Te Ge Ge Te Te Ge Ge Te Te Ge Ge Te Te Ge Ge Te Te Ge Ge Te Te Ge Ge Te Te Ge Ge Te Te Ge Ge Te Te Ge Ge Te Te Ge Ge Te Te Ge Ge Te Te Ge Ge Te Te Ge Ge Te Te Ge Ge Te Te Ge Ge Te Te Ge Ge Te Te Ge", "substrate_atoms": 96, "positions_from_the_learned_potential_A": [[1.81, 1.04, 6.94], [7.25, 12.56, 8.38], [7.26, 2.09, 9.81], [1.81, 1.05, 12.82], [0.0, 0.0, 14.26], [-0.0, 2.1, 15.7], [1.81, 1.05, 18.71], [0.0, 0.0, 20.14], [-0.0, 2.1, 21.58], [1.81, 1.03, 24.54], [7.23, 0.02, 25.98], [0.02, 2.12, 27.41], [5.44, 1.04, 6.94], [3.62, 12.56, 8.38], [3.63, 2.09, 9.81], [5.44, 1.05, 12.82], [3.63, 0.0, 14.26], [3.63, 2.1, 15.7], [5.44, 1.05, 18.71], [3.63, 0.0, 20.14], [3.63, 2.1, 21.58], [5.45, 1.06, 24.55], [3.64, 0.0, 25.97], [3.63, 2.11, 27.39], [3.63, 4.18, 6.94], [1.81, 3.13, 8.38], [1.81, 5.23, 9.81], [3.63, 4.19, 12.82], [1.81, 3.14, 14.26], [1.81, 5.24, 15.7], [3.63, 4.19, 18.71], [1.81, 3.14, 20.14], [1.81, 5.24, 21.58], [3.64, 4.21, 24.53], [1.81, 3.14, 25.9], [1.82, 5.22, 27.41], [1.81, 7.33, 6.94], [7.25, 6.27, 8.38], [7.26, 8.38, 9.81], [1.81, 7.33, 12.82], [7.26, 6.29, 14.26], [-0.0, 8.38, 15.7], [1.81, 7.33, 18.71], [7.26, 6.29, 20.14], [-0.0, 8.38, 21.58], [1.8, 7.34, 24.55], [7.24, 6.31, 26.0], [0.02, 8.4, 27.47], [7.26, 4.18, 6.94], [5.44, 3.13, 8.38], [5.44, 5.23, 9.81], [7.26, 4.19, 12.82], [5.44, 3.14, 14.26], [5.44, 5.24, 15.7], [7.26, 4.19, 18.71], [5.44, 3.14, 20.14], [5.44, 5.24, 21.58], [7.25, 4.23, 24.54], [5.46, 3.18, 25.97], [5.43, 5.26, 27.44], [5.44, 7.33, 6.94], [3.62, 6.27, 8.38], [3.63, 8.38, 9.81], [5.44, 7.33, 12.82], [3.63, 6.29, 14.26], [3.63, 8.38, 15.7], [5.44, 7.33, 18.71], [3.63, 6.29, 20.14], [3.63, 8.38, 21.58], [5.45, 7.37, 24.56], [3.64, 6.3, 25.95], [3.61, 8.38, 27.44], [3.63, 10.47, 6.94], [1.81, 9.42, 8.38], [1.81, 11.52, 9.81], [3.63, 10.48, 12.82], [1.81, 9.43, 14.26], [1.81, 11.53, 15.7], [3.63, 10.48, 18.71], [1.81, 9.43, 20.14], [1.81, 11.53, 21.58], [3.64, 10.48, 24.57], [1.81, 9.42, 25.96], [1.81, 11.56, 27.43], [7.26, 10.47, 6.94], [5.44, 9.42, 8.38], [5.44, 11.52, 9.81], [7.26, 10.48, 12.82], [5.44, 9.43, 14.26], [5.44, 11.53, 15.7], [7.26, 10.48, 18.71], [5.44, 9.43, 20.14], [5.44, 11.53, 21.58], [7.24, 10.49, 24.58], [5.44, 9.45, 26.03], [5.43, 11.55, 27.46], [4.77, 2.1, 53.54], [3.53, 0.01, 52.16], [7.13, 2.1, 52.14], [6.03, 0.0, 50.6], [2.43, 2.09, 50.1], [4.73, 2.09, 48.55], [1.13, 12.57, 48.63], [7.2, 2.09, 46.86], [3.57, 4.19, 46.86], [5.99, 12.57, 45.14], [2.36, 2.09, 45.14], [1.15, 12.57, 43.42], [4.78, 2.09, 43.42], [7.2, 2.09, 41.69], [3.57, 4.19, 41.69], [2.36, 2.09, 39.97], [5.99, 12.57, 39.97], [1.15, 12.57, 38.25], [4.78, 2.09, 38.25], [3.57, 12.57, 36.53], [7.2, 2.09, 36.53], [2.39, 2.09, 34.89], [6.01, 0.03, 34.83], [4.78, 2.09, 33.29], [1.09, 0.02, 32.78], [3.61, 0.06, 31.25], [7.1, 2.09, 31.36], [2.26, 2.07, 29.9], [4.77, 6.29, 53.54], [3.53, 4.2, 52.16], [7.13, 6.29, 52.14], [6.03, 4.2, 50.6], [2.43, 6.28, 50.1], [4.73, 6.29, 48.55], [1.13, 4.19, 48.63], [7.2, 6.28, 46.86], [3.57, 8.38, 46.86], [5.99, 4.19, 45.14], [2.36, 6.28, 45.14], [1.15, 4.19, 43.42], [4.78, 6.28, 43.42], [7.2, 6.28, 41.69], [3.57, 8.38, 41.69], [2.36, 6.28, 39.97], [5.99, 4.19, 39.97], [1.15, 4.19, 38.25], [4.78, 6.28, 38.25], [3.57, 4.19, 36.53], [7.2, 6.28, 36.53], [2.42, 6.28, 34.87], [6.01, 4.16, 34.83], [4.69, 6.33, 33.27], [1.08, 4.17, 32.78], [3.58, 4.15, 31.2], [7.24, 6.26, 31.2], [2.39, 6.31, 29.9], [4.77, 10.48, 53.54], [3.53, 8.39, 52.16], [7.13, 10.48, 52.14], [6.03, 8.39, 50.6], [2.43, 10.47, 50.1], [4.73, 10.48, 48.55], [1.13, 8.38, 48.63], [7.2, 10.47, 46.86], [3.57, 12.57, 46.86], [5.99, 8.38, 45.14], [2.36, 10.47, 45.14], [1.15, 8.38, 43.42], [4.78, 10.47, 43.42], [7.2, 10.47, 41.69], [3.57, 12.57, 41.69], [2.36, 10.47, 39.97], [5.99, 8.38, 39.97], [1.15, 8.38, 38.25], [4.78, 10.47, 38.25], [3.57, 8.38, 36.53], [7.2, 10.47, 36.53], [2.42, 10.48, 34.86], [5.98, 8.38, 34.8], [4.69, 10.41, 33.26], [1.12, 8.38, 32.71], [3.72, 8.37, 31.43], [0.02, 10.5, 31.17], [2.46, 10.47, 29.91]], "relaxed_positions_A": [[1.81, 1.04, 6.94], [7.25, 12.56, 8.38], [7.26, 2.09, 9.81], [1.81, 1.05, 12.82], [0.0, 0.0, 14.26], [0.0, 2.1, 15.7], [1.81, 1.05, 18.71], [0.0, 0.0, 20.14], [0.0, 2.1, 21.58], [1.8, 1.04, 24.52], [7.24, 0.02, 25.99], [0.01, 2.12, 27.42], [5.44, 1.04, 6.94], [3.62, 12.56, 8.38], [3.63, 2.09, 9.81], [5.44, 1.05, 12.82], [3.63, 0.0, 14.26], [3.63, 2.1, 15.7], [5.44, 1.05, 18.71], [3.63, 0.0, 20.14], [3.63, 2.1, 21.58], [5.45, 1.06, 24.54], [3.63, 0.01, 25.96], [3.62, 2.11, 27.39], [3.63, 4.18, 6.94], [1.81, 3.13, 8.38], [1.81, 5.23, 9.81], [3.63, 4.19, 12.82], [1.81, 3.14, 14.26], [1.81, 5.24, 15.7], [3.63, 4.19, 18.71], [1.81, 3.14, 20.14], [1.81, 5.24, 21.58], [3.64, 4.21, 24.53], [1.81, 3.14, 25.91], [1.81, 5.22, 27.41], [1.81, 7.33, 6.94], [7.25, 6.27, 8.38], [7.26, 8.38, 9.81], [1.81, 7.33, 12.82], [7.26, 6.29, 14.26], [0.0, 8.38, 15.7], [1.81, 7.33, 18.71], [7.26, 6.29, 20.14], [0.0, 8.38, 21.58], [1.8, 7.34, 24.56], [7.25, 6.3, 26.01], [0.02, 8.39, 27.47], [7.26, 4.18, 6.94], [5.44, 3.13, 8.38], [5.44, 5.23, 9.81], [7.26, 4.19, 12.82], [5.44, 3.14, 14.26], [5.44, 5.24, 15.7], [7.26, 4.19, 18.71], [5.44, 3.14, 20.14], [5.44, 5.24, 21.58], [7.24, 4.22, 24.53], [5.45, 3.16, 25.98], [5.43, 5.25, 27.45], [5.44, 7.33, 6.94], [3.62, 6.27, 8.38], [3.63, 8.38, 9.81], [5.44, 7.33, 12.82], [3.63, 6.29, 14.26], [3.63, 8.38, 15.7], [5.44, 7.33, 18.71], [3.63, 6.29, 20.14], [3.63, 8.38, 21.58], [5.45, 7.36, 24.57], [3.64, 6.3, 25.97], [3.61, 8.38, 27.45], [3.63, 10.47, 6.94], [1.81, 9.42, 8.38], [1.81, 11.52, 9.81], [3.63, 10.48, 12.82], [1.81, 9.43, 14.26], [1.81, 11.53, 15.7], [3.63, 10.48, 18.71], [1.81, 9.43, 20.14], [1.81, 11.53, 21.58], [3.64, 10.47, 24.56], [1.81, 9.43, 25.97], [1.82, 11.56, 27.42], [7.26, 10.47, 6.94], [5.44, 9.42, 8.38], [5.44, 11.52, 9.81], [7.26, 10.48, 12.82], [5.44, 9.43, 14.26], [5.44, 11.53, 15.7], [7.26, 10.48, 18.71], [5.44, 9.43, 20.14], [5.44, 11.53, 21.58], [7.24, 10.48, 24.57], [5.45, 9.44, 26.05], [5.43, 11.56, 27.46], [4.76, 2.1, 53.53], [3.52, 0.01, 52.16], [7.13, 2.1, 52.14], [6.02, 0.0, 50.6], [2.43, 2.09, 50.1], [4.72, 2.09, 48.54], [1.13, 12.57, 48.63], [7.2, 2.09, 46.85], [3.57, 4.19, 46.85], [5.99, 12.57, 45.13], [2.36, 2.09, 45.13], [1.15, 12.57, 43.41], [4.78, 2.09, 43.41], [7.2, 2.09, 41.69], [3.57, 4.19, 41.69], [2.36, 2.09, 39.97], [5.99, 12.57, 39.97], [1.15, 12.57, 38.24], [4.78, 2.09, 38.24], [3.57, 12.57, 36.52], [7.2, 2.09, 36.52], [2.38, 2.09, 34.85], [6.02, 0.0, 34.81], [4.77, 2.09, 33.33], [1.09, -0.0, 32.85], [3.64, 0.02, 31.32], [7.14, 2.09, 31.38], [2.28, 2.08, 30.06], [4.76, 6.29, 53.53], [3.52, 4.2, 52.16], [7.13, 6.29, 52.14], [6.02, 4.2, 50.6], [2.43, 6.28, 50.1], [4.72, 6.29, 48.54], [1.13, 4.19, 48.63], [7.2, 6.28, 46.85], [3.57, 8.38, 46.85], [5.99, 4.19, 45.13], [2.36, 6.28, 45.13], [1.15, 4.19, 43.41], [4.78, 6.28, 43.41], [7.2, 6.28, 41.69], [3.57, 8.38, 41.69], [2.36, 6.28, 39.97], [5.99, 4.19, 39.97], [1.15, 4.19, 38.24], [4.78, 6.28, 38.24], [3.57, 4.19, 36.52], [7.2, 6.28, 36.52], [2.39, 6.28, 34.85], [6.02, 4.18, 34.81], [4.73, 6.3, 33.31], [1.09, 4.19, 32.84], [3.62, 4.17, 31.29], [7.22, 6.28, 31.28], [2.38, 6.32, 30.06], [4.76, 10.48, 53.53], [3.52, 8.39, 52.16], [7.13, 10.48, 52.14], [6.02, 8.39, 50.6], [2.43, 10.47, 50.1], [4.72, 10.48, 48.54], [1.13, 8.38, 48.63], [7.2, 10.47, 46.85], [3.57, 12.57, 46.85], [5.99, 8.38, 45.13], [2.36, 10.47, 45.13], [1.15, 8.38, 43.41], [4.78, 10.47, 43.41], [7.2, 10.47, 41.69], [3.57, 12.57, 41.69], [2.36, 10.47, 39.97], [5.99, 8.38, 39.97], [1.15, 8.38, 38.24], [4.78, 10.47, 38.24], [3.57, 8.38, 36.52], [7.2, 10.47, 36.52], [2.39, 10.48, 34.85], [6.02, 8.38, 34.8], [4.73, 10.45, 33.31], [1.12, 8.38, 32.82], [3.72, 8.38, 31.44], [-0.02, 10.48, 31.26], [2.42, 10.45, 30.06]], "largest_force_eV_per_A": 0.021}, "notes_on_the_results": {"warnings": ["GeTe's bare levels, and so the dipole, are those of its partly filled plane, and may be far from a real surface's. So may the line-up, where the crystals hardly bond.", "In r²SCAN's narrower gaps the two crystals' bands overlap, so charge that passes between them may make the offsets too small."]}, "run_times": ["structure search with the learned potential PET-MAD and D3 (180 atoms): 177 s on 16 vCPUs (Intel Xeon).", "r²SCAN+rVV10 potentials and edges of a bulk crystal in our DFT code, 2 runs (2 to 3 atoms): 3 to 5 s each on 16 vCPUs (AMD EPYC).", "HSE06 band edges of a bulk crystal in our DFT code, 2 runs (2 to 3 atoms): 5 to 8 s each on 16 vCPUs (AMD EPYC).", "r²SCAN+rVV10 relaxation of a slab in our DFT code, 3 runs (84 to 180 atoms): 28 to 733 s each on 16 vCPUs (AMD EPYC, Intel Xeon).", "r²SCAN+rVV10 single point of a slab in our DFT code, 3 runs (84 to 180 atoms): 32 to 476 s each on 16 vCPUs (AMD EPYC, Intel Xeon)."]}